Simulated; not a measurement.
{"subject": "Diffusion of N along the Σ11 (113)[1-10] symmetric tilt boundary of Rh (fcc)", "series": ["Solutes and the host's own atoms diffusing along the Σ11 (113)[1-10] symmetric tilt boundary of Rh (fcc), in which the moving element changes", "Diffusion of N along grain boundaries of Rh (fcc), in which the boundary changes", "Diffusion of N along the Σ11 (113)[1-10] symmetric tilt boundary of metals, in which the host changes"], "method": "Plane-wave PAW r²SCAN, at a cutoff of 510 eV, with no spin–orbit coupling, zero-point energy, tunnelling or entropy. The periodic cell has 168 sites and one defect, 8.9 Å from its images. Its size is fixed, as are the atoms at its second boundary, 13.9 Å away. The perfect crystal's cell has 108 sites, and meshes that are about as dense. A learned potential proposed the defect's forms and the hops between them, some of several atoms at once, within about 4.5 Å of the boundary. An optimiser of ours then relaxed on r²SCAN's forces the forms that might be lowest, and the forms and saddles of the lowest routes, aiming at 0.03 eV/Å, on 5 k-points and with a Gaussian smearing of 0.25 eV. Those runs had no spin. Hops in which atoms pass from site to site in a ring round the cell were left out. Each relaxed hop was traced from end to end, in steps that move no atom by more than about 1 Å, so a short one may have no points but its ends and its top. No frequencies were calculated. Each energy is a single point on 24 k-points, with a search for lower electronic states, extrapolated from a smearing of 0.15 eV. There the program solves a few k-points and interpolates to the rest, and the search's trials take a coarser mesh. The other methods are such single points on r²SCAN's deciding structures, on 24 k-points, scaled to their own volume of Rh: PBEsol (480 eV, lengths × 0.9943) and RPBE (480 eV, lengths × 1.0142). Lengths, charges and moments are r²SCAN's. A route is a chain of hops that carries N on without end, at least partly along the named direction, and its migration barrier is its highest point over that defect's lowest form. Each activation energy counts from the lowest state in its own cell, so where the boundary binds the mover it can have a higher one than the crystal and still carry more. An activation energy adds the cost of forming that defect from the lowest state of N in the same cell, with the host's atoms taken from or given to the perfect crystal. N was made to travel only as an interstitial.", "known_errors": "In random cases without a gap, a second search, twice as hard and on another potential, changed the easiest direction's value by 0.03 eV on average (2% of the mean value), and by over 0.1 eV in 4 of 32, and the other direction's by 0.02 eV on average (1% of the mean value), and by over 0.1 eV in 3 of 32. In tests, mostly of metals' grain boundaries, a new search in a cell of about twice the area changed the easiest direction's value by 0.15 eV on average (8% of the mean value), and by over 0.1 eV in 7 of 12, and the other direction's by 0.13 eV on average (6% of the mean value), and by over 0.1 eV in 3 of 11. One ordered boundary or interface at 0 K isn't a real one, which is more disordered and has many routes.", "lab_check": "This sort missed its lab check, of activation energies in metals. Differences between guests in one metal were off by 0.41 eV, or 148% of their measured size. Differences between metals' self-diffusion were off by 0.50 eV, or 54% of their measured size. Most guests' measurements are of the triple product, which includes segregation, and were compared with the route's top over the guest in the perfect crystal. The median of three of our higher-energy boundaries stood for a polycrystal. Each was taken in its easiest direction, though a real polycrystal needs the harder ones too.", "clean_boundary": {"method": "r²SCAN", "crystal": "fcc", "sigma": 11, "disorientation_deg": 50.48, "energy_J_m2": 0.515, "excess_volume_A": 0.12, "work_of_separation_J_m2": 4.86, "roomiest_hole_radius_A": 2.05, "roomiest_hole_radius_in_the_bulk_A": 1.9, "repeat_in_coincidence_cells": 1, "found_by": "A search of 3,020 trials on interatomic potentials, ranked by the learned PET-MAD, varied the grains' slide, the boundary's number of atoms and its repeat, at the crystal's composition. r²SCAN relaxed the lowest candidates, and this is the lowest of those that ended soundly, or the simplest that ties with it."}, "in_the_perfect_crystal": [{"defect": "N on a site", "searched": {"PET-MAD": {"starts": 5, "forms": 2}, "r²SCAN": {"forms": 2}}, "forms": [{"form": "A", "N": {"neighbours_A": {"Rh": [1.96, 1.97, 1.97, 1.97, 1.97]}, "next_atom_beyond_those_A": 3.33, "Voronoi_volume_A3": 10.8, "from_the_nearest_Rh_site_A": 1.89, "Bader_charge_e": -0.85}, "over_the_lowest_form_eV": {"r²SCAN": 0.0}}], "lowest_form_over_the_lowest_state_of_N_here_eV": {"r²SCAN": 0.94, "PBEsol": 1.16, "RPBE": 0.86}}, {"defect": "N as an interstitial", "searched": {"PET-MAD": {"starts": 23, "forms": 2, "paths": 8}, "r²SCAN": {"forms": 2, "paths": 1}}, "forms": [{"form": "A", "N": {"neighbours_A": {"Rh": [2.0, 2.0, 2.0, 2.0, 2.0, 2.0]}, "next_atom_beyond_those_A": 3.35, "Voronoi_volume_A3": 8.0, "Bader_charge_e": -0.91}, "over_the_lowest_form_eV": {"r²SCAN": 0.0}}, {"form": "B", "N": {"neighbours_A": {"Rh": [1.86, 1.86, 1.86, 1.86]}, "next_atom_beyond_those_A": 3.18, "Voronoi_volume_A3": 9.7, "Bader_charge_e": -0.79}, "over_the_lowest_form_eV": {"r²SCAN": 0.11}}], "lowest_form_over_the_lowest_state_of_N_here_eV": {"r²SCAN": 0.0, "PBEsol": 0.0, "RPBE": 0.0}, "main_hops": [{"hop": 1, "between_forms": ["A", "B"], "atoms_that_move_A": [["N", 1.64]], "N_at_the_top": {"neighbours_A": {"Rh": [1.82, 1.82, 1.82]}, "next_atom_beyond_those_A": 2.45, "Voronoi_volume_A3": 9.1, "Bader_charge_e": -0.81}, "top_over_its_two_ends_eV": {"r²SCAN": [1.24, 1.13]}, "top_over_the_lowest_form_eV": {"r²SCAN": 1.24}}], "lowest_route_in_any_direction": {"hops_in_a_repeat": 2, "repeat_A": 2.69, "highest_hop": 1, "migration_barrier_eV": {"r²SCAN": 1.24, "PBEsol": 1.4, "RPBE": 1.13}}}], "at_the_boundary": [{"defect": "N on a site", "searched": {"PET-MAD": {"starts": 20, "forms": 8}, "r²SCAN": {"forms": 2}}, "forms": [{"form": "A", "N": {"height_A": 0.6, "neighbours_A": {"Rh": [1.9, 1.9, 1.99, 2.09]}, "next_atom_beyond_those_A": 2.98, "Voronoi_volume_A3": 12.1, "from_the_nearest_Rh_site_A": 1.25, "Bader_charge_e": -0.78}, "over_the_lowest_form_eV": {"r²SCAN": 0.0}}], "lowest_form_over_the_lowest_state_of_N_here_eV": {"r²SCAN": 1.04, "PBEsol": 1.22, "RPBE": 0.93}}, {"defect": "N as an interstitial", "searched": {"PET-MAD": {"starts": 62, "forms": 14, "paths": 172}, "r²SCAN": {"forms": 5, "paths": 7, "further_tops_looked_at": 3}}, "forms": [{"form": "A", "N": {"height_A": 0.0, "neighbours_A": {"Rh": [1.91, 1.98, 1.98, 1.98, 1.98]}, "next_atom_beyond_those_A": 3.15, "Voronoi_volume_A3": 9.3, "Bader_charge_e": -0.87}, "over_the_lowest_form_eV": {"r²SCAN": 0.0}}, {"form": "B", "N": {"height_A": 0.78, "neighbours_A": {"Rh": [1.9, 1.99, 1.99, 1.99, 1.99]}, "next_atom_beyond_those_A": 2.84, "Voronoi_volume_A3": 8.9, "Bader_charge_e": -0.86}, "over_the_lowest_form_eV": {"r²SCAN": 0.03}}, {"form": "C", "N": {"height_A": 0.9, "neighbours_A": {"Rh": [1.86, 1.87, 1.87, 1.88]}, "next_atom_beyond_those_A": 2.78, "Voronoi_volume_A3": 9.7, "Bader_charge_e": -0.8}, "over_the_lowest_form_eV": {"r²SCAN": 0.2}}, {"form": "D", "N": {"height_A": 0.0, "neighbours_A": {"Rh": [2.06, 2.07, 2.07, 2.07, 2.09, 2.09]}, "next_atom_beyond_those_A": 2.71, "Voronoi_volume_A3": 8.7, "Bader_charge_e": -0.9}, "over_the_lowest_form_eV": {"r²SCAN": 0.22}}, {"form": "E", "N": {"height_A": 0.0, "neighbours_A": {"Rh": [1.86, 1.86, 1.86, 1.86]}, "next_atom_beyond_those_A": 2.75, "Voronoi_volume_A3": 9.2, "Bader_charge_e": -0.81}, "over_the_lowest_form_eV": {"r²SCAN": 0.31}}], "lowest_form_over_the_lowest_state_of_N_here_eV": {"r²SCAN": 0.0, "PBEsol": 0.0, "RPBE": 0.0}, "main_hops": [{"hop": 1, "between_forms": ["C", "E"], "atoms_that_move_A": [["N", 1.05]], "N_at_the_top": {"height_A": 0.47, "neighbours_A": {"Rh": [1.85, 1.85, 1.86, 2.15, 2.17]}, "next_atom_beyond_those_A": 3.07, "Voronoi_volume_A3": 9.3, "Bader_charge_e": -0.84}, "top_over_its_two_ends_eV": {"r²SCAN": [0.38, 0.27]}, "top_over_the_lowest_form_eV": {"r²SCAN": 0.58}}, {"hop": 2, "between_forms": ["D", "A"], "atoms_that_move_A": [["N", 1.22]], "N_at_the_top": {"height_A": 0.0, "neighbours_A": {"Rh": [1.96, 1.96, 1.96, 1.96]}, "next_atom_beyond_those_A": 2.39, "Voronoi_volume_A3": 9.0, "Bader_charge_e": -0.88}, "top_over_its_two_ends_eV": {"r²SCAN": [0.46, 0.68]}, "top_over_the_lowest_form_eV": {"r²SCAN": 0.68}}, {"hop": 3, "between_forms": ["B", "C"], "atoms_that_move_A": [["N", 1.51]], "N_at_the_top": {"height_A": 0.77, "neighbours_A": {"Rh": [1.83, 1.83, 1.83]}, "next_atom_beyond_those_A": 2.44, "Voronoi_volume_A3": 9.9, "Bader_charge_e": -0.79}, "top_over_its_two_ends_eV": {"r²SCAN": [0.89, 0.73]}, "top_over_the_lowest_form_eV": {"r²SCAN": 0.93}}, {"hop": 4, "between_forms": ["D", "D"], "atoms_that_move_A": [["N", 2.68]], "N_at_the_top": {"height_A": 0.0, "neighbours_A": {"Rh": [1.79, 1.81, 1.81]}, "next_atom_beyond_those_A": 2.79, "Voronoi_volume_A3": 10.7, "Bader_charge_e": -0.73}, "top_over_its_two_ends_eV": {"r²SCAN": [0.71, 0.71]}, "top_over_the_lowest_form_eV": {"r²SCAN": 0.93}}, {"hop": 5, "between_forms": ["A", "E"], "atoms_that_move_A": [["N", 1.54]], "N_at_the_top": {"height_A": 0.0, "neighbours_A": {"Rh": [1.81, 1.84, 1.84]}, "next_atom_beyond_those_A": 2.35, "Voronoi_volume_A3": 9.5, "Bader_charge_e": -0.81}, "top_over_its_two_ends_eV": {"r²SCAN": [0.98, 0.67]}, "top_over_the_lowest_form_eV": {"r²SCAN": 0.98}}], "lowest_route_along_[1-10]": {"hops_in_a_repeat": 1, "repeat_A": {"[1-10]": 2.69, "[33-2]": 0.0}, "highest_hop": 4, "migration_barrier_eV": {"r²SCAN": 0.93, "PBEsol": 1.02, "RPBE": 0.79}}, "lowest_route_along_[33-2]": {"hops_in_a_repeat": 5, "repeat_A": {"[1-10]": 1.34, "[33-2]": 4.46}, "highest_hop": 5, "migration_barrier_eV": {"r²SCAN": 0.98, "PBEsol": 1.1, "RPBE": 0.87}}}], "result": {"in the perfect crystal": {"carried_in_r²SCAN_by": "N as an interstitial", "activation_energy_eV": {"r²SCAN": 1.24, "PBEsol": 1.4, "RPBE": 1.13}}, "along [1-10]": {"carried_in_r²SCAN_by": "N as an interstitial", "activation_energy_eV": {"r²SCAN": 0.93, "PBEsol": 1.02, "RPBE": 0.79}}, "along [33-2]": {"carried_in_r²SCAN_by": "N as an interstitial", "activation_energy_eV": {"r²SCAN": 0.98, "PBEsol": 1.1, "RPBE": 0.87}}, "segregation_energy_eV_negative_if_bound": {"r²SCAN": -0.52, "PBEsol": -0.48, "RPBE": -0.44}, "easiest_top_over_the_lowest_state_in_the_perfect_crystal_eV": {"r²SCAN": 0.41, "PBEsol": 0.54, "RPBE": 0.35}, "easiest_direction_less_the_perfect_crystal_eV": {"r²SCAN": -0.3, "PBEsol": -0.37, "RPBE": -0.34}, "agreement": "The methods agree on the sign. In r²SCAN, PBEsol and RPBE the activation energy is lower along the boundary. They span 0.07 eV, or 19% of the largest.", "with_the_segregation_energy_counted": {"about": "That difference plus the segregation energy is the change in the activation energy of the flux of N, while it's dilute and in equilibrium with the perfect crystal. A strongly bound one soon fills its sites, and then gains less.", "easiest_direction_less_the_perfect_crystal_eV": {"r²SCAN": -0.83, "PBEsol": -0.85, "RPBE": -0.78}, "agreement": "The methods agree on the sign. In r²SCAN, PBEsol and RPBE that flux has a lower activation energy along the boundary. They span 0.07 eV, or 8% of the largest."}, "log10_rates": {"about": "The common logarithm of (kT/h) exp(−E/kT), per second, with that activation energy as E. The prefactor is assumed, and entropies and correlation are left out, so it may be off by a few powers of ten.", "at_100_C": {"easiest direction": {"r²SCAN": 0.3, "PBEsol": -0.9, "RPBE": 2.2, "spread": 3.1}, "perfect crystal": {"r²SCAN": -3.9, "PBEsol": -6.0, "RPBE": -2.4, "spread": 3.6}}, "at_400_C": {"easiest direction": {"r²SCAN": 6.2, "PBEsol": 5.5, "RPBE": 7.2, "spread": 1.7}, "perfect crystal": {"r²SCAN": 3.9, "PBEsol": 2.7, "RPBE": 4.7, "spread": 2.0}}}}, "structures": {"of": "N as an interstitial, at the boundary, relaxed in r²SCAN", "cell_A": [[9.4061, 4.4566, 0.0], [0.0, 8.9132, 0.0], [0.0, 0.0, 27.7499]], "boundary_at_z_A": 13.87, "symbols": "Rh Rh Rh Rh Rh Rh Rh Rh Rh Rh Rh Rh Rh Rh Rh Rh Rh Rh Rh Rh Rh Rh Rh Rh Rh Rh Rh Rh Rh Rh Rh Rh Rh Rh Rh Rh Rh Rh Rh Rh Rh Rh Rh Rh Rh Rh Rh Rh Rh Rh Rh Rh Rh Rh Rh Rh Rh Rh Rh Rh Rh Rh Rh Rh Rh Rh Rh Rh Rh Rh Rh Rh Rh Rh Rh Rh Rh Rh Rh Rh Rh Rh Rh Rh Rh Rh Rh Rh Rh Rh Rh Rh Rh Rh Rh Rh Rh Rh Rh Rh Rh Rh Rh Rh Rh Rh Rh Rh Rh Rh Rh Rh Rh Rh Rh Rh Rh Rh Rh Rh Rh Rh Rh Rh Rh Rh Rh Rh Rh Rh Rh Rh Rh Rh Rh Rh Rh Rh Rh Rh Rh Rh Rh Rh Rh Rh Rh Rh Rh Rh Rh Rh Rh Rh Rh Rh Rh Rh Rh Rh Rh Rh Rh Rh Rh Rh Rh Rh N", "lowest_form_A": [[1.34, 3.24, 0.0], [2.69, 1.21, 1.27], [2.69, 1.21, 26.48], [2.69, 7.7, 0.0], [4.03, 5.67, 1.27], [4.03, 5.67, 26.48], [4.03, 12.15, 0.0], [5.38, 10.12, 1.27], [5.38, 10.12, 26.48], [5.38, 7.7, 0.0], [6.72, 5.67, 1.27], [6.72, 5.67, 26.48], [6.72, 12.15, 0.0], [8.06, 10.12, 1.27], [8.06, 10.12, 26.48], [8.06, 7.7, 0.0], [9.41, 5.67, 1.27], [9.41, 5.67, 26.48], [9.41, 12.15, 0.0], [10.75, 10.12, 1.27], [10.75, 10.12, 26.48], [2.69, 3.65, 2.32], [1.34, 1.63, 3.5], [1.34, 4.06, 4.64], [2.68, 2.03, 5.78], [1.34, 0.01, 6.92], [1.34, 2.44, 8.07], [2.69, 0.41, 9.21], [2.69, 2.83, 10.32], [1.34, 0.81, 11.51], [1.26, 3.29, 12.56], [2.68, 0.97, 13.87], [1.26, 3.29, 15.19], [1.34, 0.81, 16.24], [2.69, 2.83, 17.42], [2.69, 0.41, 18.54], [1.34, 2.44, 19.68], [1.34, 0.01, 20.83], [2.68, 2.03, 21.97], [1.34, 4.06, 23.11], [1.34, 1.63, 24.25], [2.69, 3.65, 25.43], [4.03, 8.11, 2.32], [2.69, 6.09, 3.5], [2.69, 8.51, 4.64], [4.03, 6.49, 5.78], [2.69, 4.46, 6.93], [2.69, 6.9, 8.07], [4.03, 4.87, 9.21], [4.03, 7.3, 10.35], [2.69, 5.28, 11.51], [2.68, 7.67, 12.58], [4.04, 5.72, 13.87], [2.68, 7.67, 15.17], [2.69, 5.28, 16.24], [4.03, 7.3, 17.4], [4.03, 4.87, 18.54], [2.69, 6.9, 19.68], [2.69, 4.46, 20.82], [4.03, 6.49, 21.97], [2.69, 8.51, 23.11], [2.69, 6.09, 24.25], [4.03, 8.11, 25.43], [5.37, 12.56, 2.32], [4.03, 10.54, 3.5], [4.03, 12.97, 4.64], [5.37, 10.94, 5.78], [4.03, 8.92, 6.92], [4.04, 11.35, 8.07], [5.38, 9.33, 9.21], [5.38, 11.76, 10.34], [4.03, 9.72, 11.51], [4.11, 12.2, 12.56], [5.41, 10.11, 13.87], [4.11, 12.21, 15.19], [4.03, 9.72, 16.24], [5.38, 11.76, 17.41], [5.38, 9.33, 18.54], [4.04, 11.35, 19.68], [4.03, 8.92, 20.83], [5.37, 10.94, 21.97], [4.03, 12.97, 23.11], [4.03, 10.54, 24.25], [5.37, 12.56, 25.43], [6.72, 8.11, 2.32], [5.38, 6.09, 3.5], [5.37, 8.51, 4.64], [6.71, 6.49, 5.78], [5.37, 4.46, 6.92], [5.38, 6.9, 8.07], [6.72, 4.88, 9.21], [6.72, 7.3, 10.35], [5.39, 5.3, 11.52], [5.38, 7.72, 12.6], [6.71, 5.69, 13.87], [5.38, 7.72, 15.15], [5.39, 5.3, 16.23], [6.72, 7.3, 17.4], [6.72, 4.88, 18.54], [5.38, 6.9, 19.68], [5.37, 4.46, 20.82], [6.71, 6.49, 21.97], [5.37, 8.51, 23.11], [5.37, 6.09, 24.25], [6.72, 8.11, 25.43], [8.06, 12.56, 2.32], [6.72, 10.54, 3.5], [6.72, 12.97, 4.64], [8.06, 10.94, 5.78], [6.72, 8.92, 6.92], [6.73, 11.35, 8.06], [8.06, 9.33, 9.21], [8.06, 11.76, 10.35], [6.71, 9.74, 11.54], [6.72, 12.18, 12.6], [8.06, 10.14, 13.87], [6.72, 12.18, 15.15], [6.71, 9.74, 16.21], [8.06, 11.76, 17.4], [8.06, 9.33, 18.54], [6.73, 11.36, 19.69], [6.72, 8.92, 20.83], [8.06, 10.94, 21.97], [6.72, 12.97, 23.12], [6.72, 10.54, 24.25], [8.06, 12.56, 25.43], [9.4, 8.11, 2.32], [8.06, 6.09, 3.5], [8.06, 8.51, 4.63], [9.4, 6.49, 5.78], [8.06, 4.46, 6.92], [8.05, 6.9, 8.06], [9.4, 4.88, 9.21], [9.4, 7.3, 10.34], [8.07, 5.28, 11.54], [8.06, 7.72, 12.6], [9.37, 5.66, 13.87], [8.05, 7.72, 15.15], [8.07, 5.28, 16.21], [9.4, 7.3, 17.41], [9.4, 4.88, 18.54], [8.05, 6.9, 19.69], [8.06, 4.46, 20.83], [9.4, 6.49, 21.97], [8.06, 8.51, 23.12], [8.06, 6.09, 24.25], [9.4, 8.11, 25.43], [10.75, 12.56, 2.32], [9.4, 10.54, 3.5], [9.4, 12.97, 4.64], [10.75, 10.94, 5.78], [9.4, 8.92, 6.92], [9.4, 11.36, 8.07], [10.74, 9.33, 9.21], [10.74, 11.75, 10.35], [9.39, 9.75, 11.52], [9.4, 12.18, 12.6], [10.73, 10.18, 13.87], [9.4, 12.18, 15.15], [9.39, 9.76, 16.23], [10.74, 11.75, 17.4], [10.74, 9.33, 18.54], [9.4, 11.36, 19.68], [9.4, 8.92, 20.82], [10.75, 10.94, 21.97], [9.4, 12.97, 23.11], [9.4, 10.54, 24.25], [10.75, 12.56, 25.43], [2.68, 2.88, 13.88]], "top_of_the_easiest_route_A": [[1.34, 3.24, 0.0], [2.69, 1.21, 1.27], [2.69, 1.21, 26.48], [2.69, 7.7, 0.0], [4.03, 5.67, 1.27], [4.03, 5.67, 26.48], [4.03, 12.15, 0.0], [5.38, 10.12, 1.27], [5.38, 10.12, 26.48], [5.38, 7.7, 0.0], [6.72, 5.67, 1.27], [6.72, 5.67, 26.48], [6.72, 12.15, 0.0], [8.06, 10.12, 1.27], [8.06, 10.12, 26.48], [8.06, 7.7, 0.0], [9.41, 5.67, 1.27], [9.41, 5.67, 26.48], [9.41, 12.15, 0.0], [10.75, 10.12, 1.27], [10.75, 10.12, 26.48], [2.68, 3.65, 2.32], [1.34, 1.63, 3.5], [1.34, 4.06, 4.64], [2.69, 2.03, 5.78], [1.34, 0.01, 6.92], [1.34, 2.44, 8.06], [2.69, 0.41, 9.2], [2.7, 2.83, 10.3], [1.34, 0.78, 11.5], [1.34, 3.15, 12.47], [2.71, 1.2, 13.87], [1.34, 3.15, 15.28], [1.34, 0.78, 16.25], [2.7, 2.83, 17.44], [2.69, 0.41, 18.55], [1.34, 2.44, 19.69], [1.34, 0.01, 20.83], [2.69, 2.03, 21.97], [1.34, 4.06, 23.11], [1.34, 1.63, 24.25], [2.68, 3.65, 25.43], [4.03, 8.11, 2.32], [2.69, 6.09, 3.5], [2.69, 8.51, 4.64], [4.03, 6.49, 5.78], [2.68, 4.47, 6.92], [2.69, 6.9, 8.07], [4.04, 4.88, 9.21], [4.04, 7.31, 10.35], [2.71, 5.3, 11.49], [2.72, 7.77, 12.58], [4.06, 5.7, 13.87], [2.72, 7.77, 15.17], [2.71, 5.3, 16.26], [4.04, 7.31, 17.4], [4.04, 4.87, 18.54], [2.69, 6.9, 19.68], [2.69, 4.47, 20.83], [4.03, 6.49, 21.97], [2.69, 8.51, 23.11], [2.69, 6.09, 24.25], [4.03, 8.11, 25.43], [5.37, 12.56, 2.32], [4.03, 10.54, 3.5], [4.03, 12.97, 4.63], [5.38, 10.94, 5.77], [4.03, 8.92, 6.92], [4.04, 11.35, 8.06], [5.38, 9.34, 9.21], [5.38, 11.76, 10.34], [4.04, 9.75, 11.52], [4.06, 12.17, 12.59], [5.38, 10.14, 13.87], [4.06, 12.17, 15.16], [4.04, 9.75, 16.23], [5.38, 11.76, 17.41], [5.38, 9.34, 18.54], [4.04, 11.36, 19.69], [4.03, 8.92, 20.83], [5.38, 10.94, 21.98], [4.03, 12.97, 23.12], [4.03, 10.54, 24.25], [5.37, 12.56, 25.43], [6.72, 8.11, 2.32], [5.37, 6.09, 3.5], [5.37, 8.51, 4.63], [6.71, 6.49, 5.77], [5.37, 4.47, 6.92], [5.37, 6.9, 8.06], [6.72, 4.88, 9.21], [6.71, 7.31, 10.34], [5.38, 5.29, 11.53], [5.38, 7.73, 12.6], [6.71, 5.69, 13.87], [5.38, 7.73, 15.15], [5.38, 5.29, 16.22], [6.71, 7.31, 17.4], [6.72, 4.88, 18.54], [5.37, 6.9, 19.69], [5.37, 4.47, 20.83], [6.71, 6.49, 21.98], [5.37, 8.51, 23.12], [5.37, 6.09, 24.25], [6.72, 8.11, 25.43], [8.06, 12.56, 2.32], [6.72, 10.54, 3.5], [6.72, 12.97, 4.63], [8.06, 10.94, 5.78], [6.72, 8.93, 6.92], [6.72, 11.36, 8.06], [8.06, 9.33, 9.21], [8.05, 11.76, 10.35], [6.72, 9.74, 11.54], [6.71, 12.19, 12.6], [8.04, 10.16, 13.87], [6.71, 12.19, 15.15], [6.72, 9.74, 16.21], [8.05, 11.76, 17.4], [8.06, 9.33, 18.54], [6.72, 11.36, 19.69], [6.72, 8.93, 20.83], [8.06, 10.94, 21.97], [6.72, 12.97, 23.12], [6.72, 10.54, 24.25], [8.06, 12.56, 25.43], [9.4, 8.11, 2.32], [8.06, 6.09, 3.5], [8.06, 8.51, 4.63], [9.4, 6.49, 5.78], [8.06, 4.46, 6.92], [8.05, 6.9, 8.05], [9.4, 4.87, 9.2], [9.38, 7.29, 10.31], [8.05, 5.3, 11.52], [8.05, 7.72, 12.6], [9.37, 5.66, 13.87], [8.05, 7.72, 15.15], [8.05, 5.3, 16.22], [9.38, 7.29, 17.44], [9.4, 4.87, 18.55], [8.05, 6.9, 19.7], [8.06, 4.46, 20.83], [9.4, 6.49, 21.98], [8.06, 8.51, 23.12], [8.06, 6.09, 24.25], [9.4, 8.11, 25.43], [10.75, 12.56, 2.32], [9.41, 10.54, 3.5], [9.4, 12.97, 4.64], [10.75, 10.95, 5.78], [9.4, 8.92, 6.92], [9.4, 11.35, 8.07], [10.75, 9.33, 9.21], [10.75, 11.74, 10.35], [9.39, 9.74, 11.52], [9.37, 12.22, 12.58], [10.74, 10.45, 13.88], [9.37, 12.22, 15.17], [9.39, 9.74, 16.23], [10.75, 11.74, 17.4], [10.75, 9.32, 18.54], [9.4, 11.36, 19.68], [9.4, 8.92, 20.83], [10.75, 10.94, 21.97], [9.4, 12.97, 23.12], [9.41, 10.54, 24.25], [10.75, 12.56, 25.43], [1.68, 4.24, 13.88]]}, "run_times": ["search for forms and paths on the learned potential PET-MAD, 13 runs (108 to 169 atoms): 2 to 515 s each on 8 vCPUs (AMD EPYC, AMD EPYC 9755, Intel Xeon).", "search for forms and paths on the learned potential PET-MAD, 2 runs (108 to 169 atoms): 20 to 1,393 s each on 16 vCPUs (Intel Xeon, Intel Xeon 6975P-C).", "r²SCAN relaxations of forms, paths and saddles in the DFT code, 14 runs (168 to 169 atoms): 283 to 2,583 s each on 16 vCPUs (AMD EPYC, Intel Xeon).", "r²SCAN single point, with a search for lower electronic states, in the DFT code, in which at least one calculation stopped for want of memory, 5 runs: 126 to 297 s each on 16 vCPUs (AMD EPYC, AMD EPYC 9R45, Intel Xeon).", "r²SCAN single point, with a search for lower electronic states, in the DFT code, 17 runs (108 to 169 atoms): 38 to 100 s each on one H100.", "PBEsol stresses of the perfect crystal, for its lattice, in the DFT code (1 atoms): 6 s on 16 vCPUs (AMD EPYC).", "PBEsol single point, with a search for lower electronic states, in the DFT code, 4 runs (109 to 168 atoms): 154 to 1,924 s each on 16 vCPUs (AMD EPYC, AMD EPYC 9755, Intel Xeon).", "RPBE stresses of the perfect crystal, for its lattice, in the DFT code (1 atoms): 5 s on 16 vCPUs (AMD EPYC).", "RPBE single point, with a search for lower electronic states, in the DFT code, in which at least one calculation stopped for want of memory, 2 runs: 274 s each on 16 vCPUs (AMD EPYC, Intel Xeon).", "RPBE single point, with a search for lower electronic states, in the DFT code, 8 runs (108 to 169 atoms): 34 to 55 s each on one H100.", "PBEsol single point, with a search for lower electronic states, in the DFT code, 6 runs (108 to 169 atoms): 25 to 51 s each on one H100.", "r²SCAN relaxations of forms, paths and saddles in the DFT code, 4 runs (108 to 109 atoms): 277 to 418 s each on 8 vCPUs (AMD EPYC, Intel Xeon).", "force constants on the learned potential PET-MAD, from which DFT's optimiser starts (108 atoms): 39 s on 8 vCPUs (AMD EPYC 9755).", "r²SCAN relaxations of forms, paths and saddles in the DFT code (108 atoms): 15 s on one H100.", "RPBE single point, with a search for lower electronic states, in the DFT code, 2 runs (109 atoms): 165 to 391 s each on 16 vCPUs (AMD EPYC, Intel Xeon).", "PBEsol single point, with a search for lower electronic states, in the DFT code (108 atoms): 21 s on one H200.", "RPBE single point, with a search for lower electronic states, in the DFT code (108 atoms): 22 s on one H200."]}